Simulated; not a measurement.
{"film": "amorphous In–Ga oxide (In:Ga = 1:1)", "defect": "an added N₂ molecule", "series": "N₂ molecules in amorphous In–Ga oxide (In:Ga = 1:1), from site to site", "method": "Plane-wave PAW DFT in our DFT code, at the one k-point (¼, ¼, ¼) and at the film's own fixed lattice. r²SCAN found the structures, with the middle of a smooth cutoff at 330 eV in the searches and then at 540 eV. HSE06, DD-PBE0 and HISS are single points at those structures, at 510 eV. DD-PBE0 has 1/ε∞ = 0.275 of exact exchange, by the film's calculated ε∞, and HISS is a double range-separated hybrid. An even number of electrons was relaxed without spin, and then tested for a lower magnetic state in r²SCAN, but not in the hybrids. \"HSE06, relaxed\" is no single point, but has each structure converged again in HSE06. At each charge DFT relaxed starting structures about the site. Where a first round of those gave a form of the wanted sort, with an even number of electrons, a learned potential proposed more. The lowest form of that sort was taken, which needn't be the lowest in the cell. Where hops were searched, it then settled, step by step, into any lower minimum that it reaches with its charge kept, either over less than 0.2 eV or, if that minimum is no hop away, by a way no higher than its lowest hop. The film wasn't annealed about it. Only whole, neutral N₂ was searched. The first starts lay within about 3.5 Å of the chosen O, and were followed wherever they relaxed to. No dispersion correction was added, which would lower a molecule's energy in the film. Its turning and rattling are treated as harmonic vibrations, which is crude in a wide void. A formation energy counts from the free molecule at rest. The edges are from a 2×2×2 mesh through Γ. Electrons that spread over more than a quarter of the atoms are the band's, and give no value. Atoms' charges and spins, lengths and harmonic wavenumbers are r²SCAN's, the last with all but the defect's own atoms held. A free energy adds the ideal gases, those atoms' modes and an O₂'s spin states, less the chosen O's three modes for each O of the film that those atoms include or replace, and no other change in the film's vibrations or edges. To see whether the glass itself had relaxed, each of r²SCAN's forms was undone and relaxed, which can miss a gain. A form one hop away wasn't, and may include one. It's the end of a hop that was recorded, and others may end lower. In, Ga and Zn count as bonded to O, F or N within 2.65, 2.35 and 2.5 Å, and to Cl within 0.35 more. Two anions are bonded within 2.1 Å, or 2.3 with Cl. A metal's count of O leaves out an added O₂. Its bond to O is broken or made if it passes that length by 0.15 Å on both sides. Coordinates are in Å from the middle of the defect's anions, or from the O that has most of a lone hole, as are a form's distances to the chosen site and to other forms. The film's change leaves out any atom that is added or taken out, with its bonds.", "film's_making": "The film is modelled by 8 cubic, periodic and stoichiometric cells of 180 atoms, with no surface and no hydrogen of their own. A learned potential cooled each from a melt, at 10 K/ps from 1,900 to 700 K, at no pressure. r²SCAN relaxed the cells to zero pressure, though a cube keeps a shear stress of about 1 GPa, and aged them: it put a vacancy (neutral, and +2) or a proton at each O, or a hydride beside each metal atom, relaxed, undid that and relaxed again, and kept any form that was over 0.04 eV lower with no O–O or metal–metal bond. A wider search can still find lower ones. A sputtered or ALD film isn't made so, and its structure may differ.", "known_errors": "At 30 sites of ten such defects in three compositions, r²SCAN's search was repeated with up to twice the starts and other random shakes. Of their 55 forms, 51 kept their energy within 0.05 eV. The other four differed by 0.3 to 0.5 eV (20 to 35% of r²SCAN's mean gap), two each way, so a search can miss a lower form. In cells four times as large, relaxed again in r²SCAN at the lower cutoff and with no new search, 55 formation energies moved by 0.13 eV, and 39 levels by 0.12 (root mean squares; both about 9% of that gap). Those of charged added O, of two holes and of two trapped electrons moved by up to 0.5. At the same structures, 16 r²SCAN levels differed in VASP by 0.04 eV, and 47 formation energies by 0.08 (root mean squares; 3 and 6% of that gap).", "lab_check": "No energy or level of this defect in an amorphous film was compared with a measurement, so those and their trends with composition are unchecked.", "cell": {"atoms": "In36 Ga36 O108", "side_Å": 13.31, "film's_density_g/cm³": 6.02}, "site": "cell 4, site 160, an O that was chosen beside its cell's widest void", "cell's_gap_eV": {"r²SCAN": 1.42, "HSE06": 2.5, "DD-PBE0": 3.45, "HISS": 3.5, "HSE06, relaxed": 2.54}, "charges": [{"charge": "0", "starting_structures": "27", "it_is": "an N₂ molecule", "bonds": ["N–N at 1.093 Å"], "its_anions": [{"atom": "N", "its_metals_(and_how_many_O_each_has)": "none", "Bader_charge_e": -0.02}, {"atom": "N", "its_metals_(and_how_many_O_each_has)": "none", "Bader_charge_e": -0.05}], "from_the_chosen_site_Å": 2.43, "film's_change": {"furthest_move": "O by 0.32 Å"}, "atoms_within_3.5_Å_xyz": "N -0.17 -0.48 -0.20; N 0.17 0.48 0.20; O 0.94 -2.00 1.48; O -0.25 1.17 -2.47; O -2.58 1.10 -0.95; O 2.33 0.75 1.77; O 1.06 -1.03 -2.67; O -1.32 1.57 2.28; In -1.17 -0.66 -2.76; Ga -1.24 2.42 -1.63; In 0.71 2.14 2.28; Ga -2.53 1.77 0.89; O -1.91 -2.34 1.19; Ga 2.34 -1.00 2.06; O -1.34 3.14 0.07; Ga 1.49 0.72 -3.02; O -2.25 -2.09 -1.64", "its_own_atoms'_wavenumbers_cm⁻¹": [2403, 256, 232, 207, 153, 137], "formation_energy_eV": {"r²SCAN": 0.63, "HSE06": 1.0, "DD-PBE0": 0.97, "HISS": 0.86, "HSE06, relaxed": 0.99}, "to_add_for_a_free_energy_eV": {"against": "1 bar of N₂", "100 °C": 0.61}}], "note_on_the_runs": "A run of rough relaxations has up to four, with the time of all and the steps of the longest.", "run_times": ["rough r²SCAN relaxations of a search, in our DFT code, 8 runs (180 to 182 atoms): 102 to 795 s each on 4 vCPUs (AMD EPYC, Intel Xeon).", "relaxations with a learned potential, and not DFT (182 atoms): 7 s on one shared H100.", "r²SCAN relaxation and single point, in our DFT code (182 atoms): 578 s on 8 vCPUs (AMD EPYC 9755).", "single points in HSE06, DD-PBE0, HISS, with the search for lower states, in our DFT code (182 atoms): 67 s on one H100.", "HSE06 relaxation and single point, in our DFT code (182 atoms): 29 s on one H100.", "r²SCAN force constants by finite differences, in our DFT code, 2 runs (180 to 182 atoms): 541 to 765 s each on 8 vCPUs (AMD EPYC 9755).", "the molecule N₂ in each method, with its modes, in our DFT code (2 atoms): 189 s on 8 vCPUs (AMD EPYC).", "rough r²SCAN relaxations of a search, in our DFT code (180 atoms): 12 s on one H200.", "r²SCAN relaxation and single point, in our DFT code (180 atoms): 20 s on one H200.", "single points in HSE06, DD-PBE0, HISS, with the search for lower states, in our DFT code (180 atoms): 39 s on one H200.", "HSE06 relaxation and single point, in our DFT code (180 atoms): 21 s on one H200.", "single points in r²SCAN, HSE06, DD-PBE0, HISS, with the search for lower states, in our DFT code (180 atoms): 140 s on one H200.", "single points in HSE06, with the search for lower states, in our DFT code (180 atoms): 45 s on one H200."]}